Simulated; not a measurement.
{"formula": "Rb3K2CuAs2", "space_group": "R-3m", "property": "Bader charges", "method": {"name": "r²SCAN+rVV10, with Bader's analysis of the density", "program": "our DFT code", "known_error": "In our tests on over 100 crystals, our DFT code's and VASP's mean charges of an element differed by 0.01 e in the median, and by about 0.3 e at most, in perchlorates, where our DFT code's match a calculation with all the electrons."}, "notes": ["A Bader charge is not an oxidation state: in a salt it's usually smaller, and in an alloy it also counts how the atoms share the space.", "Our own script averages the atoms' charges, and gives any maximum of the density on a bond between two like atoms of a non-metal or metalloid to those atoms.", "The remaining notes are on the crystal's structure and ground state.", "The gap in r²SCAN+rVV10 is typically 20 to 30% too narrow, by our tests."], "structure": {"cell": {"a": 5.779, "c": 26.413}, "sites": [["Rb", "3a", 0, 0, 0], ["Rb", "6c", 0, 0, 0.1389], ["K", "6c", 0, 0, 0.2842], ["Cu", "3b", 0, 0, 0.5], ["As", "6c", 0, 0, 0.4125]], "relaxed_in": "r²SCAN+rVV10", "starting_structure": "a guess, made by putting other elements into another crystal's structure, and relaxing or resizing it with learned potentials"}, "values": {"mean_charges_e": {"Rb": 0.7, "K": 0.72, "Cu": -0.24, "As": -1.64}, "mean_basin_volumes_Å3": {"Rb": 29.3, "K": 22.9, "Cu": 23.1, "As": 48.9}}, "ground_state": {"method": "r²SCAN+rVV10", "program": "our DFT code", "energy_above_hull_meV_per_atom": 0, "magnetic_order": "none"}, "run_times": {"this_property": ["Our DFT code, r²SCAN+rVV10 single point with Bader charges (8 atoms, 196 k-points): 25 s on 4 vCPUs (Intel Xeon)."]}}